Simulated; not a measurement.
{"series": "Core-level shifts of the host's atoms around a guest on a site of Si next to Sc on a site of Si in 4H-SiC", "what_changes": "the guest and the charge, and with them at times the shape or the kind of site", "about": "These values are gathered from the members' own records, and the series may have further members that aren't given here. A pair of members is compared in the methods that have both. The methods disagree on it if two put it in opposite orders, each by more than any stated margin, and it's otherwise too close to tell if one is within that margin. Signs are counted likewise. A percentage is null where the mean size is within the margin. Agreement between methods doesn't show that they're right.", "quantities": [{"quantity": "the C 1s shift of any C that is bonded to H, or else of the defect's own C, or else of the one whose bonds it changes most, or if our count of bonds finds none, of the one within 5.5 Å that has the largest initial-state shift, against its own site in the perfect crystal (or, if it's on none, the mean of the sites), in eV", "methods_and_checks": ["Each is a ΔSCF shift in VASP, with a whole core hole, on r²SCAN's structure in a cell of 160 sites, and is positive for a higher binding energy. A small v is a vacancy. This method missed its lab check: r²SCAN's shifts of hosts' atoms were a mean 56% off those measured for the same bonds at surfaces, at interfaces and in films, mostly too large at charged defects and too small at neutral ones, and its shifts of guests were 89% off. That of Si–H in silicon had the wrong sign, and no metal's line was checked."], "members": [{"member": "As_Si–Sc_Si(0)", "note": "The C is on or near a site of its own, 1.9 Å from the nearest part of the defect, and has 2 Si at 1.85 Å, 1 As at 1.88 Å and 1 Sc at 2.17 Å. The site of Si that holds As is of kind 2 of 2, which has 4 C at 1.89 to 1.90 Å in the perfect crystal. The site of Si that holds Sc is of kind 1 of 2, which has 4 C at 1.88 to 1.89 Å in the perfect crystal. Another C's initial-state shift in r²SCAN is the other way, +0.88 eV against this one's -0.01.", "r²SCAN": -0.16, "HSE06": -0.15, "PBEsol": -0.14}, {"member": "B_Si–Sc_Si(0)", "note": "The C is on or near a site of its own, 1.6 Å from the nearest part of the defect, and has 1 B at 1.61 Å, 1 C at 1.84 Å, 2 Si at 1.99 to 2.00 Å and 1 Sc at 2.34 Å. The site of Si that holds Sc is of kind 1 of 2, which has 4 C at 1.88 to 1.89 Å in the perfect crystal. The site of Si that holds B is of kind 1 of 2, which has 4 C at 1.88 to 1.89 Å in the perfect crystal. Another C's initial-state shift in r²SCAN is the other way, -0.88 eV against this one's +1.75.", "r²SCAN": 1.28, "HSE06": 1.41, "PBEsol": 1.22}, {"member": "Be_Si–Sc_Si(-1)", "note": "The C is on or near a site of its own, 1.8 Å from the nearest part of the defect, and has 1 Be at 1.77 Å, 2 Si at 1.87 to 1.88 Å and 1 Sc at 2.21 Å. The site of Si that holds Be is of kind 1 of 2, which has 4 C at 1.88 to 1.89 Å in the perfect crystal. The site of Si that holds Sc is of kind 1 of 2, which has 4 C at 1.88 to 1.89 Å in the perfect crystal. In r²SCAN an atom of Be_Si–Sc_Si(-1) moved 0.34 Å from the start, which was HSE06's shape, so the two functionals may differ on its structure. With the hole the far atoms feel only part of the charge that they do of a hole in the perfect crystal (52% in r²SCAN and 50% in PBEsol). So some charge may have fallen towards that hole, or another final state may lie close by, and this shift is less sure.", "r²SCAN": -0.73, "HSE06": -0.46, "PBEsol": -0.71}, {"member": "P_Si–Sc_Si(0)", "note": "The C is on or near a site of its own, 1.7 Å from the nearest part of the defect, and has 1 P at 1.75 Å, 2 Si at 1.86 to 1.87 Å and 1 Sc at 2.14 Å. The site of Si that holds P is of kind 1 of 2, which has 4 C at 1.88 to 1.89 Å in the perfect crystal. The site of Si that holds Sc is of kind 1 of 2, which has 4 C at 1.88 to 1.89 Å in the perfect crystal. Another C's initial-state shift in r²SCAN is the other way, +0.86 eV against this one's -0.20.", "r²SCAN": -0.24, "HSE06": -0.25, "PBEsol": -0.23}], "agreement": {"margin": 0.1, "all methods": {"on_each_member's_sign": {"agree": 4, "disagree": 0}, "on_each_pair's_order": {"agree": 5, "disagree": 0, "too_close_to_tell": 1}}, "HSE06 against r²SCAN": {"on_each_member's_sign": {"agree": 4, "disagree": 0}, "on_each_pair's_order": {"agree": 5, "disagree": 0, "too_close_to_tell": 1}, "mean_difference": 0.1, "mean_absolute_difference_as_percent_of_the_mean_size": 17.4, "mean_absolute_difference_in_changes_between_members_as_percent_of_their_mean_size": 15.7}, "PBEsol against r²SCAN": {"on_each_member's_sign": {"agree": 4, "disagree": 0}, "on_each_pair's_order": {"agree": 5, "disagree": 0, "too_close_to_tell": 1}, "mean_difference": -0.0025, "mean_absolute_difference_as_percent_of_the_mean_size": 4.6, "mean_absolute_difference_in_changes_between_members_as_percent_of_their_mean_size": 4.1}}}]}